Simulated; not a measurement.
{"material": "I-42d ZnGeAs₂(110) on F-43m GaP(110)", "family": "junctions of semiconductors and insulators", "design": {"substrate": "GaP", "film": "ZnGeAs2", "fit": 1}, "method": "One abrupt interface between two stoichiometric slabs in vacuum, at 0 K, with the film strained to the substrate. Indices are on the axes of each space group's standard setting. Each crystal was relaxed beforehand in r²SCAN+rVV10 in VASP. The learned potential PET-MAD ranked its faces and endings, and with D3 chose the arrangement, and but for magnetic metals and some other magnets set the film's thinning and inner displacements and each slab's far face, which DFT holds as they are. r²SCAN+rVV10 in our DFT code (PAW, 480 eV, dipole correction) relaxed up to 6 Å on each side of the interface, and the same atoms of each slab alone, for up to three pairs of endings. The values are those of the pair with the highest work of separation less the cost of its two cuts, which is the potential's less what the bare slabs gain in DFT. Band edges are those of the unstrained bulk crystals in HSE06, plus any spin–orbit shift from r²SCAN in VASP, lined up by the atoms' potentials in each slab's middle, and followed to the interface along any field there.", "check_against_measurements": {"summary": "The valence offsets were compared with published measurements on 103 pairs, whatever face was measured, and the conduction offsets on 40, many of them derived from measured gaps. They were 0.91 and 0.93 eV off (root mean square). Half of the valence offsets were within 0.38 eV, but 19 missed by over 1 eV, and the worst by 3.9 eV. Sorted afterwards, those with a face that is said to be made neutral by a partly filled plane, or with a warning of a field, did no better than predicting no change, and those with a gap of over 6 eV were about 1.2 eV off. The work and the dipole are unchecked. About a fifth of the library was added after this comparison: most of its magnets, ordered alloys and semimetals, every crystal of over 24 atoms, and those with Pr, Nd or a noble gas.", "properties": {"valence offset": {"bar": "missed, with a mean error in a change of 0.92 eV, against a bar of 0.35 and 1.76 for predicting no change", "least_change_taken_as_resolved": "0.95 eV"}, "conduction offset": {"bar": "missed, with a mean error in a change of 0.70 eV, against a bar of 0.35 and 1.42 for predicting no change", "least_change_taken_as_resolved": "0.95 eV"}}}, "known_limit": "Our DFT code often warns that a k-mesh, which is shifted off Γ, lacks the crystal's symmetry. For 107 bulk crystals with that warning, the HSE06 gaps were within 0.1 eV of VASP's. Its effect on the slabs is untested.", "warnings": ["Nothing tests how far the two crystals would react in time, or whether this interface could be grown. Other faces, endings or oxygen contents can give very different values."], "substrate": {"formula": "GaP", "space_group": "F-43m", "lattice_lengths_A": [5.434, 5.434, 5.434], "face": "(110)", "cells_in_the_ending": 1, "outer_planes_before_relaxing": "GaP, GaP at 1.9 Å", "on_the_relaxed_bare_face": "each element's outermost atom lies at a depth of 0.0 Å for P and 0.6 Å for Ga", "hse06_gap_eV": 2.21, "r2scan_rvv10_gap_without_spin_orbit_coupling_eV": 1.79, "spin_orbit_coupling_included": true, "bare_ionisation_energy_eV": 5.75, "bare_electron_affinity_eV": 3.54}, "film": {"formula": "ZnGeAs2", "space_group": "I-42d", "lattice_lengths_A": [5.655, 5.655, 11.166], "face": "(110)", "cells_in_the_ending": 1, "outer_planes_before_relaxing": "ZnGeAs₂, ZnGeAs₂ at 2.0 Å", "on_the_relaxed_bare_face": "each element's outermost atom lies at a depth of 0.0 Å for As, 0.9 Å for Ge and 0.9 Å for Zn", "note": "The lattice lengths are the unstrained crystal's, and the bare levels the strained film's.", "hse06_gap_eV": 1.02, "r2scan_rvv10_gap_without_spin_orbit_coupling_eV": 0.65, "spin_orbit_coupling_included": true, "bare_ionisation_energy_eV": 5.06, "bare_electron_affinity_eV": 4.04}, "fit": "1 cell of ZnGeAs₂(110) on 2 of GaP(110), with [1-1-1] along [1-1-2], in 41.8 Å² and 88 atoms; the film is strained by −2.7% and −3.9% in the plane and +2.0% along its normal", "values": {"valence_offset_eV": 0.61, "conduction_offset_eV": -0.58, "work_of_separation_J_per_m2": 1.84, "shortest_distance_across_A": 2.31, "interface_dipole_eV": -0.07, "alignment": "straddling (type I), with the lower conduction edge in ZnGeAs₂ and the higher valence edge in ZnGeAs₂"}, "standard_errors": {}, "definitions": {"valence_offset_eV": "The film's valence edge less the substrate's.", "conduction_offset_eV": "The film's conduction edge less the substrate's.", "work_of_separation_J_per_m2": "The energy to part the interface into two relaxed slabs, with the film still strained.", "shortest_distance_across_A": "The shortest distance between an atom of the substrate and one of the film.", "interface_dipole_eV": "How far joining raises the film's levels against the substrate's, from where a common vacuum level puts them."}, "search": ["the learned potential PET-MAD, with D3's dispersion, relaxed 32 placings, and has a work of separation of 1.83 J/m² for this one", "GaP ends, before relaxing and in one cell of its face, in GaP, GaP at 1.9 Å", "ZnGeAs₂ ends, before relaxing and in one cell of its face, in ZnGeAs₂, ZnGeAs₂ at 2.0 Å"], "other_endings": [], "bonding": "shortest distance across 2.31 Å (Zn–P, the film's atom first); contacts within 1.17 times their covalent radii and 0.7 Å of both atoms' shortest: Zn–P 2.4 per nm² at 2.31 Å, Ge–P 2.4 per nm² at 2.35 Å, As–Ga 4.8 per nm² at 2.41–2.46 Å", "structure": {"cell_A": [[3.843, 5.434, 0.0], [-3.843, 5.434, 0.0], [0.0, 0.0, 56.0]], "symbols": "Ga P Ga P Ga P Ga P Ga P Ga P Ga P Ga P Ga P Ga P Ga P Ga P Ga P Ga P Ga P Ga P Ga P Ga P Ga P Ga P As Zn Ge As As Zn Ge As As Zn Ge As As Zn Ge As As Zn Ge As As Zn Ge As As Zn Ge As As Zn Ge As As Zn Ge As As Zn Ge As As Zn Ge As As Zn Ge As", "substrate_atoms": 40, "positions_from_the_learned_potential_A": [[-1.93, 7.77, 7.47], [-0.01, 1.2, 6.87], [-0.0, 0.0, 8.92], [1.92, 4.08, 9.0], [-1.92, 8.14, 10.93], [-0.0, 1.34, 10.89], [0.0, 0.0, 12.83], [1.92, 4.08, 12.83], [1.92, 2.72, 14.75], [-0.0, 1.36, 14.75], [0.0, 0.0, 16.67], [1.92, 4.08, 16.67], [1.92, 2.72, 18.59], [-0.0, 1.36, 18.59], [-0.0, 10.87, 20.51], [1.92, 4.08, 20.5], [1.93, 2.74, 22.42], [0.01, 1.36, 22.43], [3.8, 5.4, 24.31], [1.91, 4.07, 24.33], [1.92, 7.77, 7.47], [-0.01, 6.64, 6.87], [-0.0, 5.44, 8.92], [-1.92, 4.08, 9.0], [1.92, 8.14, 10.93], [-0.0, 6.77, 10.89], [0.0, 5.43, 12.83], [-1.92, 4.08, 12.83], [-1.92, 2.72, 14.75], [-0.0, 6.79, 14.75], [0.0, 5.43, 16.67], [-1.92, 4.08, 16.67], [-1.92, 2.72, 18.59], [-0.0, 6.79, 18.59], [0.0, 5.43, 20.5], [-1.92, 4.08, 20.52], [1.92, 8.13, 22.43], [-0.01, 6.8, 22.4], [0.05, 5.45, 24.31], [-1.91, 4.1, 24.35], [-1.92, 3.91, 49.13], [0.06, 10.54, 48.28], [-0.1, 5.04, 48.28], [1.89, 3.87, 48.85], [0.08, 6.79, 46.65], [-1.9, 2.9, 46.85], [-1.88, 8.17, 46.7], [-0.02, 1.39, 46.63], [1.92, 4.06, 44.64], [0.01, 5.49, 44.6], [-0.01, 0.06, 44.62], [-1.92, 4.09, 44.66], [0.01, 1.38, 42.6], [1.92, 2.79, 42.6], [-1.92, 2.78, 42.59], [-0.0, 6.82, 42.59], [-1.92, 4.1, 40.56], [-0.0, 0.07, 40.55], [0.0, 5.5, 40.56], [1.93, 4.09, 40.55], [0.01, 6.81, 38.52], [-1.92, 2.79, 38.52], [1.93, 2.78, 38.51], [-0.0, 1.38, 38.51], [1.92, 4.1, 36.48], [-0.0, 5.51, 36.48], [0.0, 0.07, 36.48], [-1.92, 4.09, 36.47], [0.01, 1.38, 34.45], [1.92, 2.79, 34.44], [-1.92, 2.78, 34.44], [-0.0, 6.82, 34.43], [-1.92, 4.1, 32.41], [-0.0, 0.07, 32.4], [0.0, 5.5, 32.4], [1.93, 4.09, 32.39], [0.01, 6.82, 30.39], [-1.92, 2.8, 30.36], [1.92, 2.78, 30.36], [-0.01, 1.38, 30.36], [1.9, 4.1, 28.34], [0.01, 5.53, 28.35], [-0.0, 0.05, 28.34], [-1.9, 4.1, 28.31], [0.03, 1.41, 26.32], [1.98, 2.84, 26.27], [1.86, 8.2, 26.28], [-0.03, 6.78, 26.32]], "relaxed_positions_A": [[-1.93, 7.77, 7.47], [-0.01, 1.2, 6.87], [-0.0, 0.0, 8.92], [1.92, 4.08, 9.0], [-1.92, 8.14, 10.93], [-0.0, 1.34, 10.89], [0.0, 0.0, 12.83], [1.92, 4.08, 12.83], [1.92, 2.72, 14.75], [0.0, 1.36, 14.75], [0.0, 0.0, 16.67], [1.92, 4.08, 16.67], [1.92, 2.72, 18.59], [0.0, 1.36, 18.59], [-0.0, 10.87, 20.52], [1.92, 4.08, 20.5], [1.92, 2.73, 22.43], [0.01, 1.36, 22.44], [3.79, 5.41, 24.34], [1.91, 4.06, 24.34], [1.92, 7.77, 7.47], [-0.01, 6.64, 6.87], [-0.0, 5.44, 8.92], [-1.92, 4.08, 9.0], [1.92, 8.14, 10.93], [-0.0, 6.77, 10.89], [0.0, 5.43, 12.83], [-1.92, 4.08, 12.83], [-1.92, 2.72, 14.75], [0.0, 6.79, 14.75], [0.0, 5.43, 16.67], [-1.92, 4.08, 16.67], [-1.92, 2.72, 18.59], [0.0, 6.79, 18.59], [0.0, 5.43, 20.51], [-1.92, 4.07, 20.53], [1.92, 8.13, 22.44], [-0.01, 6.8, 22.41], [0.05, 5.44, 24.33], [-1.91, 4.09, 24.36], [-1.92, 3.91, 49.16], [0.06, 10.54, 48.31], [-0.1, 5.04, 48.31], [1.89, 3.87, 48.88], [0.08, 6.79, 46.68], [-1.9, 2.9, 46.88], [-1.88, 8.17, 46.72], [-0.02, 1.39, 46.66], [1.92, 4.06, 44.66], [0.01, 5.49, 44.63], [-0.01, 0.06, 44.65], [-1.92, 4.09, 44.69], [0.01, 1.38, 42.63], [1.92, 2.79, 42.62], [-1.92, 2.78, 42.62], [0.0, 6.82, 42.61], [-1.92, 4.1, 40.59], [-0.0, 0.07, 40.58], [0.0, 5.5, 40.58], [1.93, 4.09, 40.58], [0.01, 6.81, 38.55], [-1.92, 2.79, 38.55], [1.93, 2.78, 38.54], [0.0, 1.38, 38.54], [1.92, 4.1, 36.51], [-0.0, 5.51, 36.5], [0.0, 0.07, 36.51], [-1.92, 4.09, 36.5], [0.01, 1.38, 34.47], [1.92, 2.79, 34.47], [-1.92, 2.78, 34.46], [0.0, 6.82, 34.46], [-1.92, 4.1, 32.43], [-0.0, 0.07, 32.43], [0.0, 5.5, 32.43], [1.93, 4.09, 32.42], [0.01, 6.82, 30.41], [-1.92, 2.8, 30.38], [1.92, 2.78, 30.39], [-0.0, 1.38, 30.37], [1.9, 4.1, 28.37], [0.01, 5.54, 28.38], [-0.0, 0.05, 28.35], [-1.9, 4.1, 28.32], [0.03, 1.41, 26.33], [1.98, 2.84, 26.3], [1.86, 8.19, 26.3], [-0.03, 6.78, 26.33]], "largest_force_eV_per_A": 0.023}, "run_times": ["structure search with the learned potential PET-MAD and D3 (88 atoms): 163 s on 16 vCPUs (AMD EPYC).", "r²SCAN+rVV10 potentials and edges of a bulk crystal in our DFT code, 2 runs (2 to 8 atoms): 3 to 7 s each on 16 vCPUs (AMD EPYC, Intel Xeon).", "HSE06 band edges of a bulk crystal in our DFT code, 2 runs (2 to 8 atoms): 8 to 28 s each on 16 vCPUs (Intel Xeon).", "r²SCAN+rVV10 relaxation of a slab in our DFT code, 3 runs (40 to 88 atoms): 30 to 175 s each on 16 vCPUs (AMD EPYC).", "r²SCAN+rVV10 single point of a slab in our DFT code, 3 runs (40 to 88 atoms): 19 to 112 s each on 16 vCPUs (AMD EPYC, Intel Xeon)."]}